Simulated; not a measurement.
{"subject": "Diffusion of H as an interstitial along the (211) twin boundary of MoSi2 (C11b)", "series": ["Interstitials diffusing along the (211) twin boundary of MoSi2 (C11b), in which the moving element changes", "Diffusion of H as an interstitial along grain boundaries of MoSi2 (C11b), in which the boundary changes"], "method": "Plane-wave PAW r²SCAN, at a cutoff of 510 eV, with no spin–orbit coupling, zero-point energy, tunnelling or entropy. The periodic cell has 162 sites and one defect, 8.4 Å from its images. Its size is fixed, as are the atoms at its second boundary, 12.9 Å away. The perfect crystal's cell has 81 sites, and meshes that are about as dense. The perfect crystal's lowest form was also relaxed in r²SCAN in a cell of 432 sites. That changes its lowest energy by -0.05 eV in r²SCAN, -0.05 eV in PBEsol and -0.05 eV in RPBE, and the segregation energies count from there. The perfect crystal's barriers are still the smaller cell's. A learned potential proposed the defect's forms and the hops between them, some of several atoms at once, within about 4.5 Å of the boundary. An optimiser of ours then relaxed on r²SCAN's forces the forms that might be lowest, and the forms and saddles of the lowest routes, aiming at 0.03 eV/Å, on 4 k-points and with a Gaussian smearing of 0.25 eV. Those runs had no spin. Hops in which atoms pass from site to site in a ring round the cell, or that take an antisite about half its width from the rest of the defect, were left out. Each relaxed hop was traced from end to end, in steps that move no atom by more than about 0.7 Å, so a short one may have no points but its ends and its top. No frequencies were calculated. Each energy is a single point on 27 k-points, with a search for lower electronic states, extrapolated from a smearing of 0.15 eV. There the program solves a few k-points and interpolates to the rest, and the search's trials take a coarser mesh. The other methods are such single points on r²SCAN's deciding structures, on 27 k-points, scaled to their own volume of MoSi2: PBEsol (480 eV, lengths × 0.9978) and RPBE (480 eV, lengths × 1.0101). Lengths, charges and moments are r²SCAN's. A route is a chain of hops that carries H on without end, at least partly along the named direction, and its migration barrier is its highest point over that defect's lowest form. Each migration barrier counts from the lowest state in its own cell, so where the boundary binds the mover it can have a higher one than the crystal and still carry more.", "known_errors": "In random cases without a gap, a second search, twice as hard and on another potential, changed the easiest direction's value by 0.03 eV on average (2% of the mean value), and by over 0.1 eV in 4 of 32, and the other direction's by 0.02 eV on average (1% of the mean value), and by over 0.1 eV in 3 of 32. In tests, mostly of metals' grain boundaries, a new search in a cell of about twice the area changed the easiest direction's value by 0.15 eV on average (8% of the mean value), and by over 0.1 eV in 7 of 12, and the other direction's by 0.13 eV on average (6% of the mean value), and by over 0.1 eV in 3 of 11. One ordered boundary or interface at 0 K isn't a real one, which is more disordered and has many routes. In MoSi2 and WSi2 a defect's energy can converge slowly with the cell's size. So a weak binding's sign may differ at a lower coverage. ", "lab_check": "Too few measurements could be compared to pass or fail our migration barriers in conducting compounds. The mean error of r²SCAN was 1.56 eV for 3 loosely measured activation energies of guests in films of TiN (205% of their size, with all of ours too high). Such measurements disagree widely, and a film may have open gaps between its grains.", "clean_boundary": {"method": "r²SCAN", "crystal": "C11b", "disorientation_deg": 42.11, "energy_J_m2": 1.551, "excess_volume_A": 0.22, "work_of_separation_J_m2": 3.24, "roomiest_hole_radius_A": 2.23, "roomiest_hole_radius_in_the_bulk_A": 1.73, "repeat_in_coincidence_cells": 1, "found_by": "A search of 886 trials on interatomic potentials, ranked by the learned PET-MAD, varied the grains' slide, the boundary's number of atoms and its repeat, at the crystal's composition. r²SCAN relaxed the lowest candidates, and this is the lowest of those that ended soundly, or the simplest that ties with it."}, "in_the_perfect_crystal": [{"defect": "H as an interstitial", "searched": {"PET-MAD": {"starts": 34, "forms": 4, "paths": 106}, "r²SCAN": {"forms": 1, "paths": 2, "further_tops_looked_at": 9}}, "forms": [{"form": "A", "H": {"neighbours_A": {"Si": [1.8, 1.8], "Mo": [1.84, 1.84]}, "next_atom_beyond_those_A": 2.38, "Voronoi_volume_A3": 7.6, "Bader_charge_e": -0.62}, "over_the_lowest_form_eV": {"r²SCAN": 0.0}}], "main_hops": [{"hop": 1, "between_forms": ["A", "A"], "atoms_that_move_A": [["H", 3.2]], "H_at_the_top": {"neighbours_A": {"Si": [1.63, 1.63], "Mo": [1.71]}, "next_atom_beyond_those_A": 2.46, "Voronoi_volume_A3": 8.3, "Bader_charge_e": -0.8}, "top_over_its_two_ends_eV": {"r²SCAN": [0.36, 0.36]}, "top_over_the_lowest_form_eV": {"r²SCAN": 0.36}}], "lowest_route_in_any_direction": {"hops_in_a_repeat": 1, "repeat_A": 3.2, "highest_hop": 1, "migration_barrier_eV": {"r²SCAN": 0.36, "PBEsol": 0.42, "RPBE": 0.36}}}], "at_the_boundary": [{"defect": "H as an interstitial", "searched": {"PET-MAD": {"starts": 108, "forms": 25, "paths": 402}, "r²SCAN": {"forms": 5, "paths": 2, "further_tops_looked_at": 12}}, "forms": [{"form": "A", "H": {"height_A": 0.0, "neighbours_A": {"Mo": [1.94, 1.94, 2.03]}, "next_atom_beyond_those_A": 2.35, "Voronoi_volume_A3": 9.6, "Bader_charge_e": -0.31}, "over_the_lowest_form_eV": {"r²SCAN": 0.0}}, {"form": "B", "H": {"height_A": 1.51, "neighbours_A": {"Mo": [1.86, 1.96], "Si": [1.93]}, "next_atom_beyond_those_A": 2.31, "Voronoi_volume_A3": 9.5, "Bader_charge_e": -0.39}, "over_the_lowest_form_eV": {"r²SCAN": 0.08}}, {"form": "C", "H": {"height_A": 0.11, "neighbours_A": {"Si": [1.74], "Mo": [1.83, 1.9]}, "next_atom_beyond_those_A": 2.38, "Voronoi_volume_A3": 10.4, "Bader_charge_e": -0.51}, "atoms_between_sites": ["H", "Si"], "over_the_lowest_form_eV": {"r²SCAN": 0.2}}], "main_hops": [{"hop": 1, "between_forms": ["C", "A"], "atoms_that_move_A": [["H", 1.72]], "H_at_the_top": {"height_A": 0.06, "neighbours_A": {"Mo": [1.82, 1.85], "Si": [2.07, 2.08, 2.16]}, "next_atom_beyond_those_A": 2.83, "Voronoi_volume_A3": 10.0, "Bader_charge_e": -0.38}, "top_over_its_two_ends_eV": {"r²SCAN": [0.05, 0.24]}, "top_over_the_lowest_form_eV": {"r²SCAN": 0.24}}, {"hop": 2, "between_forms": ["C", "A"], "atoms_that_move_A": [["H", 3.98]], "H_at_the_top": {"height_A": 0.03, "neighbours_A": {"Mo": [1.86, 1.87], "Si": [2.03, 2.05, 2.15, 2.3]}, "next_atom_beyond_those_A": 3.06, "Voronoi_volume_A3": 9.0, "Bader_charge_e": -0.41}, "top_over_its_two_ends_eV": {"r²SCAN": [0.23, 0.43]}, "top_over_the_lowest_form_eV": {"r²SCAN": 0.43}}], "lowest_route_along_[1-20]": {"hops_in_a_repeat": 2, "repeat_A": {"[1-20]": 2.15, "[21-5]": 3.97}, "highest_hop": 2, "migration_barrier_eV": {"r²SCAN": 0.43, "PBEsol": 0.48, "RPBE": 0.42}}, "lowest_route_along_[21-5]": {"hops_in_a_repeat": 2, "repeat_A": {"[1-20]": 2.15, "[21-5]": 3.97}, "highest_hop": 2, "migration_barrier_eV": {"r²SCAN": 0.43, "PBEsol": 0.48, "RPBE": 0.42}}}], "result": {"in the perfect crystal": {"migration_barrier_eV": {"r²SCAN": 0.36, "PBEsol": 0.42, "RPBE": 0.36}}, "along [1-20]": {"migration_barrier_eV": {"r²SCAN": 0.43, "PBEsol": 0.48, "RPBE": 0.42}}, "along [21-5]": {"migration_barrier_eV": {"r²SCAN": 0.43, "PBEsol": 0.48, "RPBE": 0.42}}, "segregation_energy_eV_negative_if_bound": {"r²SCAN": -0.66, "PBEsol": -0.73, "RPBE": -0.68}, "easiest_top_over_the_lowest_state_in_the_perfect_crystal_eV": {"r²SCAN": -0.23, "PBEsol": -0.25, "RPBE": -0.26}, "easiest_direction_less_the_perfect_crystal_eV": {"r²SCAN": 0.07, "PBEsol": 0.06, "RPBE": 0.06}, "agreement": "The methods agree on the sign. In r²SCAN, PBEsol and RPBE the migration barrier is higher along the boundary. They span 0.01 eV, or 14% of the largest.", "with_the_segregation_energy_counted": {"about": "That difference plus the segregation energy is the change in the activation energy of the flux that this defect carries, while it's dilute and in equilibrium with the perfect crystal. A strongly bound one soon fills its sites, and then gains less. Another defect may carry more.", "easiest_direction_less_the_perfect_crystal_eV": {"r²SCAN": -0.59, "PBEsol": -0.67, "RPBE": -0.63}, "agreement": "The methods agree on the sign. In r²SCAN, PBEsol and RPBE that flux has a lower activation energy along the boundary. They span 0.08 eV, or 12% of the largest."}, "log10_rates": {"about": "The common logarithm of (kT/h) exp(−E/kT), per second, with that migration barrier as E. The prefactor is assumed, and entropies and correlation are left out, so it may be off by a few powers of ten. It's for a defect that is already there.", "at_100_C": {"easiest direction": {"r²SCAN": 7.1, "PBEsol": 6.4, "RPBE": 7.2, "spread": 0.8}, "perfect crystal": {"r²SCAN": 8.0, "PBEsol": 7.2, "RPBE": 8.0, "spread": 0.8}}, "at_400_C": {"easiest direction": {"r²SCAN": 9.9, "PBEsol": 9.6, "RPBE": 10.0, "spread": 0.4}, "perfect crystal": {"r²SCAN": 10.5, "PBEsol": 10.0, "RPBE": 10.5, "spread": 0.5}}}}, "structures": {"of": "H as an interstitial, at the boundary, relaxed in r²SCAN", "cell_A": [[9.3072, 3.9741, 0.0], [-2.8638, 7.9482, 0.0], [0.0, 0.0, 25.7905]], "boundary_at_z_A": 12.9, "symbols": "Si Si Mo Si Mo Si Si Mo Si Si Si Mo Si Mo Si Si Mo Si Si Si Mo Si Mo Si Si Mo Si Si Mo Si Si Mo Si Si Mo Si Si Mo Si Si Mo Si Si Mo Si Si Mo Si Si Si Mo Si Mo Si Si Mo Si Si Mo Si Si Mo Si Si Mo Si Si Mo Si Si Mo Si Si Mo Si Si Mo Si Si Mo Si Si Mo Si Si Mo Si Si Mo Si Si Mo Si Si Si Mo Si Mo Si Si Mo Si Si Mo Si Si Mo Si Si Mo Si Si Mo Si Si Mo Si Si Mo Si Si Mo Si Si Mo Si Si Mo Si Si Mo Si Si Mo Si Si Mo Si Si Si Mo Si Mo Si Si Mo Si Si Mo Si Si Mo Si Si Mo Si Si Mo Si Si Mo Si H", "lowest_form_A": [[2.42, 1.41, 0.0], [4.62, 0.12, 0.0], [2.23, -1.09, 0.0], [4.27, -2.28, 1.23], [6.46, -0.9, 1.56], [1.44, 0.48, 1.99], [1.44, 0.48, 23.8], [6.46, -0.9, 24.23], [4.27, -2.28, 24.56], [4.56, 5.38, 0.0], [6.77, 4.1, 0.0], [4.38, 2.89, 0.0], [6.42, 1.69, 1.23], [8.61, 3.08, 1.56], [3.59, 4.45, 1.99], [3.59, 4.45, 23.8], [8.61, 3.08, 24.23], [6.42, 1.69, 24.56], [6.71, 9.36, 0.0], [8.92, 8.07, 0.0], [6.52, 6.86, 0.0], [8.56, 5.66, 1.23], [10.75, 7.05, 1.56], [5.74, 8.43, 1.99], [5.74, 8.43, 23.8], [10.75, 7.05, 24.23], [8.56, 5.66, 24.56], [3.61, 1.92, 2.44], [3.57, -0.65, 2.94], [5.7, 0.74, 3.42], [5.74, -1.79, 3.84], [0.72, -0.4, 4.33], [2.86, 1.01, 4.83], [2.87, -1.52, 5.25], [5.01, -0.13, 5.75], [5.01, -2.71, 6.21], [2.15, 2.71, 6.68], [2.14, 0.13, 7.14], [4.29, 1.52, 7.64], [4.3, -1.02, 8.06], [6.44, 0.39, 8.56], [1.43, 1.79, 9.03], [1.45, -0.74, 9.47], [3.58, 0.65, 9.95], [3.55, -1.92, 10.45], [5.72, -0.48, 10.9], [0.68, 0.88, 11.34], [2.88, 2.28, 11.68], [4.76, -1.41, 12.9], [2.56, -0.12, 12.9], [4.94, 1.08, 12.9], [2.88, 2.28, 14.11], [0.68, 0.88, 14.45], [5.72, -0.48, 14.89], [3.55, -1.92, 15.34], [3.58, 0.65, 15.84], [1.45, -0.74, 16.32], [1.43, 1.79, 16.76], [6.44, 0.39, 17.23], [4.3, -1.02, 17.73], [4.28, 1.52, 18.15], [2.14, 0.13, 18.65], [2.15, 2.71, 19.11], [5.01, -2.71, 19.58], [5.01, -0.13, 20.04], [2.87, -1.52, 20.54], [2.86, 1.01, 20.96], [0.72, -0.4, 21.46], [5.74, -1.79, 21.95], [5.7, 0.74, 22.37], [3.57, -0.65, 22.85], [3.61, 1.92, 23.35], [5.76, 5.89, 2.44], [5.72, 3.32, 2.94], [7.85, 4.71, 3.42], [7.88, 2.18, 3.84], [2.86, 3.58, 4.33], [5.0, 4.99, 4.83], [5.02, 2.45, 5.25], [7.16, 3.84, 5.75], [7.16, 1.26, 6.21], [4.3, 6.68, 6.68], [4.29, 4.1, 7.14], [6.44, 5.49, 7.64], [6.45, 2.96, 8.06], [8.59, 4.37, 8.56], [3.57, 5.76, 9.05], [3.6, 3.23, 9.48], [5.74, 4.63, 9.95], [5.68, 2.05, 10.45], [7.85, 3.47, 10.86], [2.84, 4.86, 11.32], [5.03, 6.26, 11.69], [6.89, 2.56, 12.9], [4.69, 3.85, 12.9], [7.13, 5.05, 12.9], [5.03, 6.26, 14.1], [2.84, 4.86, 14.47], [7.85, 3.47, 14.93], [5.68, 2.05, 15.34], [5.73, 4.63, 15.84], [3.6, 3.23, 16.32], [3.57, 5.76, 16.74], [8.59, 4.37, 17.23], [6.44, 2.96, 17.73], [6.43, 5.49, 18.15], [4.29, 4.1, 18.64], [4.3, 6.68, 19.11], [7.16, 1.26, 19.58], [7.16, 3.84, 20.04], [5.02, 2.45, 20.54], [5.0, 4.99, 20.96], [2.86, 3.58, 21.46], [7.88, 2.18, 21.95], [7.85, 4.71, 22.37], [5.72, 3.32, 22.85], [5.76, 5.89, 23.35], [7.91, 9.87, 2.44], [7.87, 7.29, 2.94], [10.0, 8.69, 3.42], [10.03, 6.16, 3.84], [5.01, 7.55, 4.33], [7.15, 8.96, 4.82], [7.17, 6.42, 5.25], [9.31, 7.82, 5.75], [9.3, 5.24, 6.21], [6.44, 10.65, 6.68], [6.44, 8.07, 7.14], [8.58, 9.47, 7.64], [8.6, 6.93, 8.06], [10.74, 8.34, 8.56], [5.72, 9.73, 9.04], [5.75, 7.2, 9.48], [7.89, 8.6, 9.95], [7.84, 6.02, 10.44], [10.02, 7.47, 10.89], [5.0, 8.85, 11.32], [7.2, 10.21, 11.67], [9.04, 6.6, 12.9], [6.83, 7.82, 12.9], [9.24, 9.05, 12.9], [7.2, 10.21, 14.12], [5.0, 8.84, 14.47], [10.02, 7.47, 14.9], [7.84, 6.02, 15.35], [7.89, 8.6, 15.84], [5.75, 7.2, 16.32], [5.72, 9.73, 16.76], [10.74, 8.34, 17.23], [8.6, 6.93, 17.73], [8.58, 9.47, 18.15], [6.44, 8.07, 18.65], [6.44, 10.65, 19.12], [9.3, 5.24, 19.58], [9.31, 7.82, 20.04], [7.17, 6.42, 20.54], [7.15, 8.96, 20.96], [5.01, 7.55, 21.46], [10.03, 6.16, 21.95], [10.0, 8.69, 22.37], [7.87, 7.29, 22.85], [7.91, 9.87, 23.35], [-0.31, 0.27, 12.9]], "top_of_the_easiest_route_A": [[2.42, 1.41, 0.0], [4.62, 0.12, 0.0], [2.23, -1.09, 0.0], [4.27, -2.28, 1.23], [6.46, -0.9, 1.56], [1.44, 0.48, 1.99], [1.44, 0.48, 23.8], [6.46, -0.9, 24.23], [4.27, -2.28, 24.56], [4.56, 5.38, 0.0], [6.77, 4.1, 0.0], [4.38, 2.89, 0.0], [6.42, 1.69, 1.23], [8.61, 3.08, 1.56], [3.59, 4.45, 1.99], [3.59, 4.45, 23.8], [8.61, 3.08, 24.23], [6.42, 1.69, 24.56], [6.71, 9.36, 0.0], [8.92, 8.07, 0.0], [6.52, 6.86, 0.0], [8.56, 5.66, 1.23], [10.75, 7.05, 1.56], [5.74, 8.43, 1.99], [5.74, 8.43, 23.8], [10.75, 7.05, 24.23], [8.56, 5.66, 24.56], [3.62, 1.92, 2.44], [3.57, -0.65, 2.94], [5.7, 0.74, 3.42], [5.74, -1.79, 3.84], [0.72, -0.4, 4.33], [2.86, 1.01, 4.82], [2.88, -1.52, 5.25], [5.02, -0.13, 5.75], [5.01, -2.71, 6.21], [2.15, 2.7, 6.67], [2.15, 0.13, 7.15], [4.3, 1.52, 7.62], [4.31, -1.02, 8.06], [6.44, 0.39, 8.56], [1.43, 1.79, 9.04], [1.44, -0.76, 9.45], [3.58, 0.63, 9.98], [3.56, -1.94, 10.44], [5.75, -0.5, 10.89], [0.71, 0.89, 11.32], [2.97, 2.35, 11.67], [4.84, -1.44, 12.93], [2.75, -0.27, 12.4], [4.93, 1.07, 12.88], [2.91, 2.27, 14.15], [0.63, 0.92, 14.48], [5.7, -0.48, 14.92], [3.53, -1.92, 15.33], [3.58, 0.66, 15.87], [1.45, -0.73, 16.3], [1.41, 1.79, 16.75], [6.44, 0.39, 17.24], [4.29, -1.02, 17.73], [4.28, 1.52, 18.16], [2.14, 0.13, 18.65], [2.14, 2.71, 19.11], [5.0, -2.71, 19.58], [5.01, -0.13, 20.05], [2.86, -1.52, 20.54], [2.85, 1.01, 20.96], [0.71, -0.39, 21.46], [5.73, -1.79, 21.95], [5.7, 0.74, 22.37], [3.57, -0.65, 22.85], [3.61, 1.92, 23.35], [5.76, 5.89, 2.44], [5.72, 3.32, 2.94], [7.85, 4.71, 3.42], [7.89, 2.18, 3.84], [2.87, 3.58, 4.33], [5.01, 4.99, 4.82], [5.02, 2.45, 5.25], [7.17, 3.84, 5.75], [7.16, 1.26, 6.21], [4.3, 6.68, 6.67], [4.3, 4.1, 7.14], [6.44, 5.5, 7.64], [6.46, 2.96, 8.06], [8.6, 4.36, 8.56], [3.59, 5.76, 9.04], [3.62, 3.23, 9.45], [5.75, 4.62, 9.94], [5.71, 2.05, 10.44], [7.87, 3.49, 10.9], [2.87, 4.87, 11.32], [5.06, 6.25, 11.67], [6.9, 2.56, 12.89], [4.71, 3.86, 12.94], [7.08, 5.05, 12.89], [5.03, 6.26, 14.13], [2.85, 4.85, 14.48], [7.85, 3.49, 14.9], [5.68, 2.05, 15.36], [5.73, 4.62, 15.84], [3.6, 3.23, 16.34], [3.56, 5.76, 16.75], [8.58, 4.36, 17.24], [6.44, 2.96, 17.73], [6.43, 5.49, 18.16], [4.29, 4.1, 18.66], [4.29, 6.68, 19.12], [7.15, 1.27, 19.58], [7.16, 3.84, 20.05], [5.01, 2.45, 20.54], [5.0, 4.99, 20.97], [2.86, 3.58, 21.46], [7.88, 2.18, 21.95], [7.85, 4.71, 22.37], [5.72, 3.32, 22.85], [5.76, 5.89, 23.35], [7.91, 9.87, 2.44], [7.87, 7.29, 2.94], [10.0, 8.69, 3.42], [10.03, 6.16, 3.84], [5.01, 7.55, 4.33], [7.16, 8.96, 4.82], [7.17, 6.42, 5.25], [9.31, 7.82, 5.75], [9.31, 5.24, 6.21], [6.45, 10.65, 6.68], [6.44, 8.07, 7.14], [8.59, 9.46, 7.64], [8.6, 6.93, 8.06], [10.75, 8.34, 8.56], [5.72, 9.73, 9.04], [5.76, 7.21, 9.47], [7.89, 8.6, 9.95], [7.84, 6.03, 10.44], [10.03, 7.46, 10.9], [5.0, 8.83, 11.33], [7.15, 10.22, 11.71], [8.98, 6.57, 12.88], [6.82, 7.83, 12.94], [9.26, 9.04, 12.87], [7.16, 10.26, 14.1], [4.97, 8.84, 14.47], [10.01, 7.46, 14.88], [7.84, 6.02, 15.36], [7.87, 8.6, 15.83], [5.74, 7.21, 16.33], [5.71, 9.74, 16.75], [10.73, 8.35, 17.23], [8.59, 6.94, 17.73], [8.57, 9.47, 18.14], [6.44, 8.08, 18.65], [6.44, 10.66, 19.11], [9.3, 5.24, 19.58], [9.3, 7.82, 20.04], [7.16, 6.43, 20.54], [7.15, 8.96, 20.96], [5.01, 7.55, 21.46], [10.03, 6.16, 21.95], [10.0, 8.69, 22.37], [7.86, 7.3, 22.85], [7.91, 9.87, 23.35], [1.57, 1.31, 12.93]]}, "run_times": ["search for forms and paths on the learned potential PET-MAD (163 atoms): 3,341 s on 16 vCPUs (Intel Xeon).", "r²SCAN relaxations of forms, paths and saddles in the DFT code, 22 runs (82 to 163 atoms): 152 to 3,376 s each on 8 vCPUs (AMD EPYC, Intel Xeon).", "search for forms and paths on the learned potential PET-MAD, 13 runs (82 to 163 atoms): 31 to 2,942 s each on 8 vCPUs (AMD EPYC, Intel Xeon).", "r²SCAN single point, with a search for lower electronic states, in the DFT code, 7 runs (163 to 433 atoms): 35 to 74 s each on one H100.", "PBEsol stresses of the perfect crystal, for its lattice, in the DFT code (3 atoms): 20 s on 16 vCPUs (AMD EPYC).", "PBEsol single point, with a search for lower electronic states, in the DFT code, 4 runs (163 to 433 atoms): 19 to 38 s each on one H100.", "RPBE stresses of the perfect crystal, for its lattice, in the DFT code (3 atoms): 19 s on 16 vCPUs (AMD EPYC).", "RPBE single point, with a search for lower electronic states, in the DFT code, 4 runs (163 to 433 atoms): 22 to 40 s each on one H100.", "r²SCAN single point, with a search for lower electronic states, in the DFT code (162 atoms): 856 s on 16 vCPUs (AMD EPYC 9755).", "PBEsol single point, with a search for lower electronic states, in the DFT code (162 atoms): 485 s on 16 vCPUs (AMD EPYC 9755).", "RPBE single point, with a search for lower electronic states, in the DFT code (162 atoms): 531 s on 16 vCPUs (AMD EPYC 9755).", "r²SCAN single point, with a search for lower electronic states, in the DFT code, 4 runs (81 to 82 atoms): 311 to 457 s each on 8 vCPUs (AMD EPYC, AMD EPYC 9755, Intel Xeon).", "PBEsol single point, with a search for lower electronic states, in the DFT code, 4 runs (81 to 82 atoms): 178 to 336 s each on 8 vCPUs (AMD EPYC, AMD EPYC 9755, Intel Xeon).", "RPBE single point, with a search for lower electronic states, in the DFT code, 4 runs (81 to 82 atoms): 181 to 204 s each on 8 vCPUs (AMD EPYC, Intel Xeon).", "r²SCAN relaxation (82 atoms): 78 s on 8 vCPUs (AMD EPYC).", "rev-vdW-DF2 stresses of the perfect crystal, for its lattice, in the DFT code (3 atoms): 36 s on 16 vCPUs (Intel Xeon).", "rev-vdW-DF2 single point, with a search for lower electronic states, in the DFT code, 2 runs (81 to 82 atoms): 142 to 155 s each on 8 vCPUs (AMD EPYC).", "r²SCAN relaxation (433 atoms): 17 s on one H100.", "rev-vdW-DF2 single point, with a search for lower electronic states, in the DFT code, 2 runs (432 to 433 atoms): 31 to 55 s each on one H100."]}